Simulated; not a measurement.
{"material": "P4/nmm NdSF(001) on P6₃mc InN(10-10)", "family": "junctions of semiconductors and insulators", "design": {"substrate": "InN", "film": "NdSF", "fit": 1}, "method": "One abrupt interface between two stoichiometric slabs in vacuum, at 0 K, with the film strained to the substrate. Indices are on the axes of each space group's standard setting. Each crystal was relaxed beforehand in r²SCAN+rVV10 in VASP. The learned potential PET-MAD ranked its faces and endings, and with D3 chose the arrangement, and but for magnetic metals and some other magnets set the film's thinning and inner displacements and each slab's far face, which DFT holds as they are. r²SCAN+rVV10 in our DFT code (PAW, 480 eV, dipole correction) relaxed up to 6 Å on each side of the interface, and the same atoms of each slab alone, for up to three pairs of endings. The values are those of the pair with the highest work of separation less the cost of its two cuts, which is the potential's less what the bare slabs gain in DFT. Band edges are those of the unstrained bulk crystals in HSE06, plus any spin–orbit shift from r²SCAN in VASP, lined up by the atoms' potentials in each slab's middle, and followed to the interface along any field there.", "check_against_measurements": {"summary": "The valence offsets were compared with published measurements on 103 pairs, whatever face was measured, and the conduction offsets on 40, many of them derived from measured gaps. They were 0.91 and 0.93 eV off (root mean square). Half of the valence offsets were within 0.38 eV, but 19 missed by over 1 eV, and the worst by 3.9 eV. Sorted afterwards, those with a face that is said to be made neutral by a partly filled plane, or with a warning of a field, did no better than predicting no change, and those with a gap of over 6 eV were about 1.2 eV off. The work and the dipole are unchecked. About a fifth of the library was added after this comparison: most of its magnets, ordered alloys and semimetals, every crystal of over 24 atoms, and those with Pr, Nd or a noble gas.", "properties": {"valence offset": {"bar": "missed, with a mean error in a change of 0.92 eV, against a bar of 0.35 and 1.76 for predicting no change", "least_change_taken_as_resolved": "0.95 eV"}, "conduction offset": {"bar": "missed, with a mean error in a change of 0.70 eV, against a bar of 0.35 and 1.42 for predicting no change", "least_change_taken_as_resolved": "0.95 eV"}}}, "warnings": ["The 4f electrons of Nd are held in the core, as for a trivalent atom, by pslibrary's PAW files with an added f projector that was set by agreement with VASP.", "In real NdSF, 4f levels can lie inside this gap, which may then be narrower, and neither code has them.", "Nothing tests how far the two crystals would react in time, or whether this interface could be grown. Other faces, endings or oxygen contents can give very different values."], "caution": "Some of these results are doubtful; see the notes after them.", "substrate": {"formula": "InN", "space_group": "P6_3mc", "lattice_lengths_A": [3.54, 3.54, 5.723], "face": "(10-10)", "cells_in_the_ending": 1, "outer_planes_before_relaxing": "InN, InN at 1.0 Å", "on_the_relaxed_bare_face": "each element's outermost atom lies at a depth of 0.0 Å for N and 0.3 Å for In", "hse06_gap_eV": 0.68, "r2scan_rvv10_gap_without_spin_orbit_coupling_eV": 0.04, "spin_orbit_coupling_included": true, "bare_ionisation_energy_eV": 5.9, "bare_electron_affinity_eV": 5.21}, "film": {"formula": "NdSF", "space_group": "P4/nmm", "lattice_lengths_A": [3.932, 3.932, 6.899], "face": "(001)", "cells_in_the_ending": 1, "outer_planes_before_relaxing": "S, Nd at 0.9 Å, F₂ at 2.4 Å", "on_the_relaxed_bare_face": "each element's outermost atom lies at a depth of 0.0 Å for S, 1.0 Å for Nd and 2.6 Å for F", "note": "The lattice lengths are the unstrained crystal's, and the bare levels the strained film's.", "hse06_gap_eV": 2.05, "r2scan_rvv10_gap_without_spin_orbit_coupling_eV": 1.61, "spin_orbit_coupling_included": true, "bare_ionisation_energy_eV": 6.97, "bare_electron_affinity_eV": 4.92}, "fit": "4 cells of NdSF(001) on 3 of InN(10-10), with [110] along [0001], in 60.8 Å² and 168 atoms; the film is strained by +2.9% and −4.5% in the plane and +1.2% along its normal", "values": {"valence_offset_eV": 0.52, "conduction_offset_eV": 1.89, "work_of_separation_J_per_m2": 0.89, "shortest_distance_across_A": 2.49, "interface_dipole_eV": 1.59, "alignment": "staggered (type II), with the lower conduction edge in InN and the higher valence edge in NdSF"}, "standard_errors": {"valence_offset_eV": 0.2, "conduction_offset_eV": 0.2, "interface_dipole_eV": 0.2}, "definitions": {"valence_offset_eV": "The film's valence edge less the substrate's.", "conduction_offset_eV": "The film's conduction edge less the substrate's.", "work_of_separation_J_per_m2": "The energy to part the interface into two relaxed slabs, with the film still strained.", "shortest_distance_across_A": "The shortest distance between an atom of the substrate and one of the film.", "interface_dipole_eV": "How far joining raises the film's levels against the substrate's, from where a common vacuum level puts them.", "standard_errors": "Rough allowances for tied endings, a field in a slab, charge in r²SCAN's bands or a semimetal's gap on the k-mesh. They aren't statistical, and leave out the method's own error."}, "search": ["the learned potential PET-MAD, with D3's dispersion, relaxed 32 placings, and has a work of separation of 0.92 J/m² for this one", "InN ends, before relaxing and in one cell of its face, in InN, InN at 1.0 Å", "NdSF ends, before relaxing and in one cell of its face, in S, Nd at 0.9 Å, F₂ at 2.4 Å", "the potential has no spin, and was given La in place of Nd"], "other_endings": [], "bonding": "shortest distance across 2.49 Å (Nd–N, the film's atom first); contacts within 1.17 times their covalent radii and 0.7 Å of both atoms' shortest: Nd–N 3.3 per nm² at 2.49–2.51 Å, S–In 1.6 per nm² at 2.54 Å", "structure": {"cell_A": [[0.0, 5.723, 0.0], [-10.621, 0.0, 0.0], [0.0, 0.0, 60.48]], "symbols": "In N In N In N In N In N In N In N In N In N In N In N In N In N In N In N In N In N In N In N In N In N In N In N In N In N In N In N In N In N In N In N In N In N In N In N In N In N In N In N In N In N In N In N In N In N In N In N In N S Nd F F Nd S S Nd F F Nd S S Nd F F Nd S S Nd F F Nd S S Nd F F Nd S S Nd F F Nd S S Nd F F Nd S S Nd F F Nd S S Nd F F Nd S S Nd F F Nd S S Nd F F Nd S S Nd F F Nd S", "substrate_atoms": 96, "positions_from_the_learned_potential_A": [[-5.31, 5.55, 8.19], [-5.31, 3.54, 7.9], [-7.08, 2.88, 8.83], [-7.08, 0.72, 8.91], [-3.54, 5.71, 11.01], [-3.54, 3.56, 10.95], [-5.31, 2.89, 11.96], [-5.31, 0.71, 11.97], [-5.31, 0.01, 14.02], [-5.31, 3.57, 14.02], [-7.08, 2.87, 15.04], [-7.08, 0.7, 15.04], [-3.54, 0.01, 17.09], [-3.54, 3.57, 17.09], [-5.31, 2.87, 18.11], [-5.31, 0.7, 18.11], [-5.31, 0.01, 20.15], [-5.31, 3.57, 20.15], [-7.08, 2.87, 21.17], [-7.08, 0.7, 21.17], [-3.54, 0.01, 23.22], [-3.54, 3.57, 23.22], [-5.31, 2.87, 24.24], [-5.31, 0.7, 24.24], [-5.21, 0.01, 26.25], [-5.24, 3.57, 26.29], [-7.08, 2.86, 27.11], [-7.08, 0.72, 27.04], [-3.52, 0.02, 29.56], [-3.52, 3.55, 29.48], [-5.37, 2.77, 30.13], [-5.48, 0.66, 30.26], [-1.77, 5.55, 8.19], [-1.77, 3.54, 7.9], [-3.54, 2.88, 8.83], [-3.54, 0.72, 8.91], [-0.0, 5.71, 11.01], [-0.0, 3.56, 10.95], [-1.77, 2.89, 11.96], [-1.77, 0.71, 11.97], [-1.77, 0.01, 14.02], [-1.77, 3.57, 14.02], [-3.54, 2.87, 15.04], [-3.54, 0.7, 15.04], [-0.0, 0.01, 17.09], [-0.0, 3.57, 17.09], [-1.77, 2.87, 18.11], [-1.77, 0.7, 18.11], [-1.77, 0.01, 20.15], [-1.77, 3.57, 20.15], [-3.54, 2.87, 21.17], [-3.54, 0.7, 21.17], [-0.0, 0.01, 23.22], [-0.0, 3.57, 23.22], [-1.77, 2.87, 24.24], [-1.77, 0.7, 24.24], [-1.77, 0.03, 26.33], [-1.77, 3.57, 26.32], [-3.51, 2.85, 27.36], [-3.52, 0.68, 27.42], [-0.02, 0.01, 29.56], [-0.01, 3.55, 29.47], [-1.76, 2.75, 30.48], [-1.76, 0.63, 30.63], [-8.85, 5.55, 8.19], [-8.85, 3.54, 7.9], [-0.0, 2.88, 8.83], [-0.0, 0.72, 8.91], [-7.08, 5.71, 11.01], [-7.08, 3.56, 10.95], [-8.85, 2.89, 11.96], [-8.85, 0.71, 11.97], [-8.85, 0.01, 14.02], [-8.85, 3.57, 14.02], [-10.62, 2.87, 15.04], [-10.62, 0.7, 15.04], [-7.08, 0.01, 17.09], [-7.08, 3.57, 17.09], [-8.85, 2.87, 18.11], [-8.85, 0.7, 18.11], [-8.85, 0.01, 20.15], [-8.85, 3.57, 20.15], [-10.62, 2.87, 21.17], [-10.62, 0.7, 21.17], [-7.08, 0.01, 23.22], [-7.08, 3.57, 23.22], [-8.85, 2.87, 24.24], [-8.85, 0.7, 24.24], [-8.95, 0.01, 26.25], [-8.91, 3.57, 26.29], [-0.03, 2.85, 27.35], [-0.01, 0.68, 27.42], [-7.07, 0.0, 28.98], [-7.08, 3.58, 29.15], [-8.79, 2.75, 30.09], [-8.67, 0.66, 30.26], [-7.04, 0.36, 52.58], [-4.39, 0.36, 51.59], [-5.71, 4.65, 49.92], [-5.72, 1.79, 49.92], [-7.05, 0.36, 48.28], [-4.39, 0.36, 47.35], [-7.05, 0.36, 45.3], [-4.39, 0.36, 44.42], [-5.72, 4.65, 42.83], [-5.72, 1.79, 42.83], [-7.05, 0.36, 41.25], [-4.39, 0.36, 40.36], [-7.05, 0.36, 38.32], [-4.42, 0.36, 37.3], [-5.71, 4.55, 35.81], [-5.7, 1.89, 35.81], [-7.06, 0.32, 32.12], [-4.46, 0.34, 33.28], [-1.73, 0.36, 52.58], [-9.7, 0.36, 51.59], [-0.4, 4.65, 49.92], [-0.4, 1.79, 49.92], [-1.74, 0.36, 48.28], [-9.7, 0.36, 47.35], [-1.74, 0.36, 45.3], [-9.7, 0.36, 44.42], [-0.41, 4.65, 42.83], [-0.41, 1.79, 42.83], [-1.74, 0.36, 41.25], [-9.7, 0.36, 40.36], [-1.74, 0.36, 38.32], [-9.67, 0.36, 37.3], [-0.44, 4.62, 35.68], [-0.45, 1.82, 35.67], [-1.75, 0.38, 33.83], [-9.65, 0.36, 33.29], [-9.7, 3.22, 52.58], [-7.04, 3.22, 51.59], [-8.37, 1.79, 49.92], [-8.37, 4.65, 49.92], [-9.7, 3.22, 48.28], [-7.05, 3.22, 47.35], [-9.7, 3.22, 45.3], [-7.05, 3.22, 44.42], [-8.37, 1.79, 42.83], [-8.37, 4.65, 42.83], [-9.7, 3.22, 41.25], [-7.05, 3.22, 40.36], [-9.7, 3.22, 38.32], [-7.05, 3.22, 37.42], [-8.39, 1.89, 35.81], [-8.38, 4.55, 35.81], [-9.59, 3.22, 34.29], [-7.03, 3.18, 32.53], [-4.39, 3.22, 52.58], [-1.73, 3.22, 51.59], [-3.06, 1.79, 49.92], [-3.06, 4.65, 49.92], [-4.39, 3.22, 48.28], [-1.74, 3.22, 47.35], [-4.39, 3.22, 45.3], [-1.74, 3.22, 44.42], [-3.06, 1.79, 42.83], [-3.06, 4.65, 42.83], [-4.39, 3.22, 41.25], [-1.74, 3.22, 40.36], [-4.39, 3.22, 38.32], [-1.74, 3.22, 37.41], [-3.02, 1.82, 35.66], [-3.02, 4.62, 35.67], [-4.52, 3.22, 34.29], [-1.73, 3.26, 32.99]], "relaxed_positions_A": [[-5.31, 5.55, 8.19], [-5.31, 3.54, 7.9], [-7.08, 2.88, 8.83], [-7.08, 0.72, 8.91], [-3.54, 5.71, 11.01], [-3.54, 3.56, 10.95], [-5.31, 2.89, 11.96], [-5.31, 0.71, 11.97], [-5.31, 0.01, 14.02], [-5.31, 3.57, 14.02], [-7.08, 2.87, 15.04], [-7.08, 0.7, 15.04], [-3.54, 0.01, 17.09], [-3.54, 3.57, 17.09], [-5.31, 2.87, 18.11], [-5.31, 0.7, 18.11], [-5.31, 0.01, 20.15], [-5.31, 3.57, 20.15], [-7.08, 2.87, 21.17], [-7.08, 0.7, 21.17], [-3.54, 0.01, 23.22], [-3.54, 3.57, 23.22], [-5.31, 2.87, 24.24], [-5.31, 0.7, 24.24], [-5.21, 0.01, 26.26], [-5.24, 3.56, 26.28], [-7.08, 2.85, 27.11], [-7.08, 0.72, 27.02], [-3.54, 0.02, 29.6], [-3.53, 3.55, 29.48], [-5.38, 2.76, 30.13], [-5.51, 0.66, 30.25], [-1.77, 5.55, 8.19], [-1.77, 3.54, 7.9], [-3.54, 2.88, 8.83], [-3.54, 0.72, 8.91], [-0.0, 5.71, 11.01], [-0.0, 3.56, 10.95], [-1.77, 2.89, 11.96], [-1.77, 0.71, 11.97], [-1.77, 0.01, 14.02], [-1.77, 3.57, 14.02], [-3.54, 2.87, 15.04], [-3.54, 0.7, 15.04], [0.0, 0.01, 17.09], [0.0, 3.57, 17.09], [-1.77, 2.87, 18.11], [-1.77, 0.7, 18.11], [-1.77, 0.01, 20.15], [-1.77, 3.57, 20.15], [-3.54, 2.87, 21.17], [-3.54, 0.7, 21.17], [0.0, 0.01, 23.22], [0.0, 3.57, 23.22], [-1.77, 2.87, 24.24], [-1.77, 0.7, 24.24], [-1.77, 0.03, 26.35], [-1.77, 3.56, 26.32], [-3.51, 2.85, 27.37], [-3.53, 0.68, 27.43], [0.01, 0.02, 29.6], [-0.0, 3.55, 29.48], [-1.76, 2.76, 30.5], [-1.76, 0.64, 30.58], [-8.85, 5.55, 8.19], [-8.85, 3.54, 7.9], [0.0, 2.88, 8.83], [-0.0, 0.72, 8.91], [-7.08, 5.71, 11.01], [-7.08, 3.56, 10.95], [-8.85, 2.89, 11.96], [-8.85, 0.71, 11.97], [-8.85, 0.01, 14.02], [-8.85, 3.57, 14.02], [-10.62, 2.87, 15.04], [-10.62, 0.7, 15.04], [-7.08, 0.01, 17.09], [-7.08, 3.57, 17.09], [-8.85, 2.87, 18.11], [-8.85, 0.7, 18.11], [-8.85, 0.01, 20.15], [-8.85, 3.57, 20.15], [-10.62, 2.87, 21.17], [-10.62, 0.7, 21.17], [-7.08, 0.01, 23.22], [-7.08, 3.57, 23.22], [-8.85, 2.87, 24.24], [-8.85, 0.7, 24.24], [-8.95, 0.01, 26.26], [-8.92, 3.56, 26.28], [-0.03, 2.85, 27.37], [-0.01, 0.68, 27.43], [-7.08, -0.02, 28.98], [-7.08, 3.57, 29.14], [-8.77, 2.75, 30.12], [-8.64, 0.66, 30.25], [-7.05, 0.38, 52.35], [-4.4, 0.38, 51.36], [-5.72, 4.67, 49.69], [-5.73, 1.81, 49.69], [-7.06, 0.38, 48.05], [-4.4, 0.38, 47.12], [-7.06, 0.38, 45.07], [-4.4, 0.38, 44.19], [-5.73, 4.67, 42.6], [-5.73, 1.81, 42.6], [-7.06, 0.38, 41.02], [-4.4, 0.38, 40.13], [-7.06, 0.38, 38.09], [-4.44, 0.38, 37.15], [-5.72, 4.57, 35.67], [-5.71, 1.91, 35.67], [-7.06, 0.37, 32.17], [-4.43, 0.37, 33.19], [-1.74, 0.38, 52.35], [-9.71, 0.38, 51.36], [-0.41, 4.67, 49.69], [-0.42, 1.81, 49.69], [-1.75, 0.38, 48.05], [-9.71, 0.38, 47.12], [-1.75, 0.38, 45.07], [-9.71, 0.38, 44.19], [-0.42, 4.67, 42.6], [-0.42, 1.81, 42.6], [-1.75, 0.38, 41.02], [-9.71, 0.38, 40.13], [-1.75, 0.38, 38.09], [-9.67, 0.38, 37.15], [-0.47, 4.65, 35.56], [-0.47, 1.84, 35.55], [-1.75, 0.4, 33.9], [-9.69, 0.37, 33.19], [-9.71, 3.24, 52.35], [-7.06, 3.24, 51.36], [-8.38, 1.81, 49.69], [-8.38, 4.67, 49.69], [-9.71, 3.24, 48.05], [-7.06, 3.24, 47.12], [-9.71, 3.24, 45.07], [-7.06, 3.24, 44.19], [-8.39, 1.81, 42.6], [-8.39, 4.67, 42.6], [-9.71, 3.24, 41.02], [-7.06, 3.24, 40.13], [-9.71, 3.24, 38.09], [-7.06, 3.24, 37.23], [-8.4, 1.91, 35.67], [-8.4, 4.57, 35.67], [-9.63, 3.25, 34.25], [-7.06, 3.24, 32.54], [-4.4, 3.24, 52.35], [-1.74, 3.24, 51.36], [-3.07, 1.81, 49.69], [-3.07, 4.67, 49.69], [-4.4, 3.24, 48.05], [-1.75, 3.24, 47.12], [-4.4, 3.24, 45.07], [-1.75, 3.24, 44.19], [-3.07, 1.81, 42.6], [-3.07, 4.67, 42.6], [-4.4, 3.24, 41.02], [-1.75, 3.24, 40.13], [-4.4, 3.24, 38.09], [-1.75, 3.24, 37.26], [-3.03, 1.84, 35.55], [-3.03, 4.65, 35.55], [-4.49, 3.25, 34.25], [-1.75, 3.28, 32.98]], "largest_force_eV_per_A": 0.027}, "notes_on_the_results": {"warnings": ["r²SCAN all but closes InN's gap, so its edges are less sure.", "In r²SCAN's narrower gaps the two crystals' bands overlap, so charge that passes between them may make the offsets too small.", "The joined cell has rearranged, moving an atom of Nd in NdSF by 1.9 Å, and another search could end elsewhere."]}, "run_times": ["structure search with the learned potential PET-MAD and D3 (168 atoms): 310 s on 16 vCPUs (AMD EPYC).", "r²SCAN+rVV10 potentials and edges of a bulk crystal in our DFT code, 2 runs (4 to 6 atoms): 4 s each on 16 vCPUs (AMD EPYC).", "HSE06 band edges of a bulk crystal in our DFT code (4 atoms): 6 s on 16 vCPUs (AMD EPYC).", "HSE06 band edges of a bulk crystal in our DFT code (6 atoms): 16 s on 16 vCPUs (AMD EPYC).", "r²SCAN+rVV10 relaxation of a slab in our DFT code, 3 runs (72 to 168 atoms): 67 to 661 s each on 16 vCPUs (AMD EPYC).", "r²SCAN+rVV10 single point of a slab in our DFT code, 3 runs (72 to 168 atoms): 39 to 160 s each on 16 vCPUs (AMD EPYC, Intel Xeon)."]}